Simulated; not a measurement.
{"formula": "MnNbS5", "space_group": "P2_1/m", "property": "orbital make-up of the electronic states", "method": {"name": "r²SCAN+rVV10, with Löwdin's projections of the states", "program": "our DFT code", "known_error": "In our tests on 61 crystals, our DFT code and VASP agreed within 0.05 eV on a centre and 1 point on a share nine times in ten, but another choice of orbitals often changes a share by 10 to 60% of itself, and typically moves a centre by 0.1 eV, or by 0.3 for an early metal's d and 0.7 for a metal's p."}, "notes": ["Our DFT code projects the states on free atoms' orbitals, made orthogonal by Löwdin's method, and our own script averages over energy, so counts and shares are approximate.", "A shell's centre is the mean energy of the middle 80% of its filled states, over all its element's atoms, and its marks are the means around their 10% and 90% points. Its count includes its share of the bonds, so a formally empty shell has one too.", "Energies are from the Fermi level, and states are counted down to −12 eV, or −17 for Nb 4d and S 3p. A shell may have gaps between its marks, so its centre is a mean and needn't be a level. Weight in a distant band can pull a mark far out, and the centre too.", "Densities of states are of both spins, and are converged to about 5%, except beside narrow peaks and in dips. Those at the Fermi level are averaged over about 0.1 eV, so beside a steep edge they take in its tail.", "The rest of the states lies in shells that aren't named, such as most elements' outer s, or in no orbital, as between the atoms. Most metals' empty p shells aren't projected on, so their neighbours' counts and shares take in part of that weight.", "The remaining notes are on the crystal's structure and ground state.", "Without a U, r²SCAN+rVV10 can turn an insulating sulfide or selenide with moments into a metal, as r²SCAN did GaV₄S₈ in our tests, though most such metals had no gap in HSE06 either.", "r²SCAN+rVV10 can give a metal moments that are too large, or that the real one lacks, and can choose the wrong order."], "caution": "The crystal's structure or ground state is in some doubt; see the notes after the results.", "structure": {"cell": {"a": 8.806, "b": 3.365, "c": 9.985, "beta": 114.89}, "sites": [["Mn", "2e", 0.0673, 0.25, 0.3923], ["Nb", "2e", 0.7765, 0.25, 0.8642], ["S", "2e", 0.0118, 0.25, 0.131], ["S", "2e", 0.1325, 0.25, 0.6487], ["S", "2e", 0.3408, 0.25, 1.0154], ["S", "2e", 0.4598, 0.25, 0.2414], ["S", "2e", 0.7369, 0.25, 0.5918]], "relaxed_in": "r²SCAN+rVV10", "starting_structure": "a guess, made by putting other elements into a structure that a learned potential had relaxed, and scaling its cell"}, "values": {"filled_shells": {"Mn 3d": {"electrons_per_atom": 5.3, "centre_eV": -3.69, "lower_mark_eV": -5.2, "upper_mark_eV": -1.9}, "Nb 4d": {"electrons_per_atom": 4.0, "centre_eV": null, "lower_mark_eV": null, "upper_mark_eV": -1.1}, "S 3p": {"electrons_per_atom": 4.4, "centre_eV": -4.0, "lower_mark_eV": -6.5, "upper_mark_eV": -1.7}}, "states_at_the_fermi_level_per_eV_per_atom": 0.38, "mean_states_per_eV_per_atom_in_ranges_from_the_fermi_level": {"−1.5 to 0 eV": 0.24, "−0.3 to 0 eV": 0.3, "0 to 0.3 eV": 0.3, "0 to 1.5 eV": 0.43}, "shares_at_the_fermi_level_percent": {"S 3p": 43, "Mn 3d": 29, "Nb 4d": 22, "the rest": 6}, "states_at_the_fermi_level_per_eV_per_atom_of_its_element": {"Mn 3d": 0.77, "Nb 4d": 0.59, "S 3p": 0.23}}, "ground_state": {"method": "r²SCAN+rVV10", "program": "our DFT code", "energy_above_hull_meV_per_atom": 5, "magnetic_order": "antiferromagnetic"}, "notes_on_the_results": {"notes": ["Part of Nb 4d lies far down, among the s bands, which pull its lower mark down to −10.5 eV, and can pull its centre too, which comes out at −4.20 eV, so neither is given as a value.", "Within 1.5 eV of the Fermi level the density of states, per eV and atom and averaged over about 0.1 eV, is highest (1.02) at +1.45 eV. Within 1.5 eV of the Fermi level it is lowest (0.069) at −0.75 eV.", "The remaining notes are on the crystal's structure and ground state.", "A non-collinear magnetic order, of which none was calculated, is likely to be lower.", "In its magnetic order, a distortion strains the crystal by up to 0.3% and shifts atoms by up to 0.03 Å, which is averaged out in the structure that is given."]}, "run_times": {"this_property": ["Our DFT code, r²SCAN+rVV10 single point with density of states (28 atoms, 120 k-points, 720-point k-mesh for the density of states, spin-polarised): 3.9 min on 16 vCPUs (AMD EPYC)."]}}